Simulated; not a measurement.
{"material": "Pnma PtSi(011) on I4₁/amd TiO₂(101)", "family": "metals on semiconductors and insulators", "design": {"substrate": "TiO2 I4_1/amd", "film": "PtSi", "fit": 1}, "method": "One abrupt interface between two stoichiometric slabs in vacuum, at 0 K, with the film strained to the substrate. Indices are on the axes of each space group's standard setting. Each crystal was relaxed beforehand in r²SCAN+rVV10 in VASP. The learned potential PET-MAD ranked its faces and endings, and with D3 chose the arrangement, and but for magnetic metals and some other magnets set the film's thinning and inner displacements and each slab's far face, which DFT holds as they are. r²SCAN+rVV10 in our DFT code (PAW, 480 eV, dipole correction) relaxed up to 6 Å on each side of the interface, and the same atoms of each slab alone, for up to three pairs of endings. The values are those of the pair with the highest work of separation less the cost of its two cuts, which is the potential's less what the bare slabs gain in DFT. Band edges are those of the unstrained bulk crystals in HSE06, plus any spin–orbit shift from r²SCAN in VASP, lined up by the atoms' potentials in each slab's middle, and followed to the interface along any field there.", "check_against_measurements": {"summary": "The barriers were compared with published measurements on 249 pairs, whatever face was measured and with a pair's two barriers related by its measured gap, and were 0.45 eV off for electrons and 0.53 for holes (root mean square), with the largest misses on wide gaps. Their differences between two substrates under one metal beat predicting none, though for electrons only narrowly without the gaps of over 5 eV, but those between two metals on one substrate didn't: they were 0.44 eV off against 0.38, though 70% of those measured at 0.2 eV or more had the right sign. The works were compared with those of 62 pairs, mostly from liquid drops on ceramics or glass and then raised by 28% (the median by which the solid metals' calculated surface energies exceed their liquids' measured surface tensions), and were 0.76 J/m² too high on average, most of all on nitrides, SiC and diamond, and their differences were worse than predicting none (1.04 against 0.54 J/m²). The dipole is unchecked. Where two metals' barriers were calculated to differ by 0.65 eV or more, the measured difference was typically a third of that, so a ranking of metals is the calculation's, and may not hold in real contacts. The 25 electron barriers that were calculated at 0.6 eV or less, with 1.5 eV or more for holes, were 0.5 eV too low on average. About a fifth of the library was added after this comparison: most of its magnets, ordered alloys and semimetals, every crystal of over 24 atoms, and those with Pr, Nd or a noble gas. Eleven electron barriers with those metals, seven of them Cr's, were then 0.77 eV off, or 0.43 without Cr on BN, which was 2.2 eV too low. Three more were stopped unfinished.", "properties": {"electron barrier": {"bar": "missed, with an error in a change of substrate of 0.63 eV, against a bar of 0.40 and 1.31 for predicting no change", "least_change_taken_as_resolved": "0.65 eV"}, "hole barrier": {"bar": "missed, with an error in a change of substrate of 0.80 eV, against a bar of 0.40 and 1.71 for predicting no change", "least_change_taken_as_resolved": "0.8 eV"}}, "failed": {"a barrier's change between two metals on one substrate": "an error of 0.44 eV, against a bar of 0.40 and 0.38 for predicting no change", "work of separation": "an error in a change of 1.04 J/m², against a bar of 0.45 and 0.54 for predicting no change"}}, "known_limit": "Against measurements of liquid metals on crystals with a gap, this method's works of separation did worse than predicting no change. They are those of ideal, clean faces, and can be many times the measured ones, above all on diamond, SiC and nitrides. Our DFT code often warns that a k-mesh, which is shifted off Γ, lacks the crystal's symmetry. For 107 bulk crystals with that warning, the HSE06 gaps were within 0.1 eV of VASP's. Its effect on the slabs is untested.", "warnings": ["Nothing tests how far the two crystals would react in time, or whether this interface could be grown. Other faces, endings or oxygen contents can give very different values."], "caution": "Some of these results are doubtful; see the notes after them.", "substrate": {"formula": "TiO2", "space_group": "I4_1/amd", "lattice_lengths_A": [3.785, 3.785, 9.516], "face": "(101)", "cells_in_the_ending": 1, "outer_planes_before_relaxing": "O, TiO at 0.8 Å, TiO at 1.5 Å, O at 2.3 Å", "on_the_relaxed_bare_face": "each element's outermost atom lies at a depth of 0.0 Å for O and 0.8 Å for Ti", "hse06_gap_eV": 3.59, "r2scan_rvv10_gap_without_spin_orbit_coupling_eV": 2.48, "spin_orbit_coupling_included": false, "bare_ionisation_energy_eV": 8.53, "bare_electron_affinity_eV": 4.94}, "film": {"formula": "PtSi", "space_group": "Pnma", "lattice_lengths_A": [5.611, 3.606, 5.932], "face": "(011)", "cells_in_the_ending": 1, "outer_planes_before_relaxing": "Si₂, Pt₂ at 0.9 Å, Pt₂ at 1.2 Å, Si₂ at 2.1 Å", "on_the_relaxed_bare_face": "each element's outermost atom lies at a depth of 0.0 Å for Si and 1.0 Å for Pt", "note": "The lattice lengths are the unstrained crystal's, and the bare levels the strained film's.", "bare_work_function_eV": 5.07}, "fit": "2 cells of PtSi(011) on 4 of TiO₂(101), with [100] along [1-1-1], in 77.5 Å² and 208 atoms; the film is strained by +2.4% and −2.8% in the plane and +0.5% along its normal", "values": {"electron_barrier_eV": 0.11, "hole_barrier_eV": 3.48, "work_of_separation_J_per_m2": 1.27, "shortest_distance_across_A": 1.65, "interface_dipole_eV": 0.01}, "standard_errors": {"electron_barrier_eV": 0.2, "hole_barrier_eV": 0.2, "interface_dipole_eV": 0.2}, "definitions": {"electron_barrier_eV": "The substrate's conduction edge less the Fermi level.", "hole_barrier_eV": "The Fermi level less the substrate's valence edge.", "work_of_separation_J_per_m2": "The energy to part the interface into two relaxed slabs, with the film still strained.", "shortest_distance_across_A": "The shortest distance between an atom of the substrate and one of the film.", "interface_dipole_eV": "How far joining raises the film's levels against the substrate's, from where a common vacuum level puts them.", "standard_errors": "Rough allowances for tied endings, a field in a slab, charge in r²SCAN's bands or a semimetal's gap on the k-mesh. They aren't statistical, and leave out the method's own error."}, "search": ["the learned potential PET-MAD, with D3's dispersion, relaxed 32 placings, and has a work of separation of 1.41 J/m² for this one", "TiO₂ ends, before relaxing and in one cell of its face, in O, TiO at 0.8 Å, TiO at 1.5 Å, O at 2.3 Å", "PtSi ends, before relaxing and in one cell of its face, in Si₂, Pt₂ at 0.9 Å, Pt₂ at 1.2 Å, Si₂ at 2.1 Å"], "other_endings": [], "bonding": "shortest distance across 1.65 Å (Si–O, the film's atom first); contacts within 1.17 times their covalent radii and 0.7 Å of both atoms' shortest: Si–O 5.2 per nm² at 1.65–1.73 Å, Pt–Ti 3.9 per nm² at 3.03–3.19 Å", "structure": {"cell_A": [[1.893, 5.121, 0.0], [-13.249, 5.121, 0.0], [0.0, 0.0, 46.08]], "symbols": "O Ti O O Ti O O Ti O O Ti O O Ti O O Ti O O Ti O O Ti O O Ti O O Ti O O Ti O O Ti O O Ti O O Ti O O Ti O O Ti O O Ti O O Ti O O Ti O O Ti O O Ti O O Ti O O Ti O O Ti O O Ti O O Ti O O Ti O O Ti O O Ti O O Ti O O Ti O O Ti O O Ti O O Ti O O Ti O O Ti O O Ti O O Ti O O Ti O O Ti O O Ti O O Ti O O Ti O O Ti O O Ti O O Ti O O Ti O O Ti O Si Si Pt Pt Pt Pt Si Si Si Si Pt Pt Pt Pt Si Si Si Si Pt Pt Pt Pt Si Si Si Si Pt Pt Pt Pt Si Si Si Si Pt Pt Pt Pt Si Si Si Si Pt Pt Pt Pt Si Si Si Si Pt Pt Pt Pt Si Si Si Si Pt Pt Pt Pt Si Si", "substrate_atoms": 144, "positions_from_the_learned_potential_A": [[-9.47, 6.07, 6.84], [-9.47, 7.68, 7.69], [-7.57, 8.18, 7.47], [-11.36, 4.52, 8.24], [-9.47, 4.89, 8.26], [-9.47, 6.75, 9.2], [-9.46, 4.5, 10.3], [-9.46, 6.26, 11.1], [-7.57, 6.66, 11.22], [-9.46, 8.14, 11.78], [-7.57, 8.51, 11.92], [-9.46, 5.23, 12.66], [-7.57, 8.17, 13.83], [-9.46, 4.9, 14.56], [-7.57, 5.26, 14.71], [-9.46, 6.74, 15.3], [-7.57, 7.11, 15.44], [-9.46, 3.83, 16.18], [-7.57, 6.77, 17.35], [-7.57, 8.62, 18.08], [-9.46, 8.99, 18.23], [-9.46, 5.34, 18.81], [-7.57, 5.71, 18.96], [-7.57, 7.55, 19.69], [-7.57, 5.38, 20.86], [-7.57, 7.22, 21.6], [-9.46, 7.56, 21.78], [-9.46, 3.94, 22.36], [-9.46, 9.42, 22.41], [-7.57, 6.13, 23.24], [-9.44, 9.07, 24.39], [-7.61, 5.82, 25.09], [-9.54, 6.21, 25.18], [-7.62, 7.61, 25.97], [-9.49, 8.03, 25.9], [-11.76, 4.75, 26.66], [-5.68, 6.07, 6.84], [-5.68, 7.68, 7.69], [-5.68, 3.06, 7.47], [-7.57, 4.52, 8.24], [-5.69, 4.89, 8.26], [-5.68, 6.75, 9.2], [-5.68, 4.5, 10.3], [-5.67, 6.26, 11.1], [-3.79, 6.66, 11.22], [-7.57, 3.02, 11.78], [-5.68, 3.39, 11.92], [-5.68, 5.23, 12.66], [-5.68, 3.05, 13.83], [-5.68, 4.9, 14.56], [-3.79, 5.26, 14.71], [-5.68, 6.74, 15.3], [-3.79, 7.11, 15.44], [-5.68, 3.83, 16.18], [-3.79, 6.77, 17.35], [-5.68, 3.5, 18.08], [-7.57, 3.86, 18.23], [-5.68, 5.34, 18.81], [-3.79, 5.71, 18.96], [-5.68, 2.43, 19.69], [-3.79, 5.38, 20.86], [-3.79, 7.22, 21.6], [-5.68, 7.57, 21.79], [-5.68, 3.95, 22.32], [-7.55, 4.31, 22.45], [-3.77, 6.13, 23.22], [-7.44, 3.94, 24.46], [-3.7, 5.79, 25.15], [-5.6, 6.22, 25.36], [-5.57, 2.61, 26.47], [-5.79, 8.0, 26.02], [-7.91, 4.79, 26.71], [-0.0, 0.95, 6.84], [-0.0, 2.56, 7.69], [-11.36, 8.18, 7.47], [-0.0, 4.52, 8.24], [-11.36, 10.01, 8.26], [-0.0, 1.63, 9.2], [-11.36, 9.62, 10.3], [0.0, 1.14, 11.1], [-11.36, 6.66, 11.22], [-0.0, 3.02, 11.78], [-11.36, 8.51, 11.92], [-0.0, 0.11, 12.66], [-11.36, 8.17, 13.83], [-11.36, 10.02, 14.56], [-11.36, 5.26, 14.71], [-0.0, 1.62, 15.3], [-11.36, 7.11, 15.44], [-11.36, 8.95, 16.18], [-11.36, 6.77, 17.35], [-11.36, 8.62, 18.08], [0.0, 3.86, 18.23], [-0.0, 0.22, 18.81], [-11.36, 5.71, 18.96], [-11.36, 7.55, 19.69], [-11.36, 5.38, 20.86], [-11.36, 7.22, 21.6], [-0.0, 2.46, 21.76], [-11.35, 9.05, 22.36], [-0.01, 4.33, 22.42], [-11.43, 6.13, 23.2], [-0.1, 3.92, 24.4], [-11.46, 5.85, 25.04], [-0.11, 1.19, 25.17], [-11.38, 7.61, 25.96], [0.08, 2.99, 26.07], [0.04, 4.71, 26.7], [-1.9, 6.07, 6.84], [-3.79, 2.56, 7.69], [-1.89, 3.06, 7.47], [-3.79, 4.52, 8.24], [-1.9, 4.89, 8.26], [-3.79, 1.63, 9.2], [-1.89, 4.5, 10.3], [-1.89, 6.26, 11.1], [-1.89, 1.54, 11.22], [-3.79, 3.02, 11.78], [-1.89, 3.39, 11.92], [-1.89, 5.23, 12.66], [-1.89, 3.05, 13.83], [-1.89, 4.9, 14.56], [0.0, 5.26, 14.71], [-3.79, 1.62, 15.3], [-1.89, 1.99, 15.44], [-1.89, 3.83, 16.18], [-1.89, 1.65, 17.35], [-1.89, 3.5, 18.08], [-3.79, 3.86, 18.23], [-1.89, 5.34, 18.81], [0.0, 5.71, 18.96], [-1.89, 2.43, 19.69], [0.0, 5.38, 20.86], [-1.89, 2.1, 21.6], [-3.79, 2.46, 21.78], [-1.9, 3.95, 22.32], [-3.78, 4.34, 22.41], [-1.9, 0.99, 23.19], [-3.79, 3.96, 24.4], [-0.02, 5.71, 25.12], [-1.83, 6.38, 25.2], [-1.86, 2.44, 26.56], [-3.69, 3.07, 26.01], [-3.5, 4.79, 26.67], [-2.62, 5.43, 39.23], [0.4, 3.36, 39.24], [-4.6, 4.28, 38.4], [-0.34, 5.56, 38.4], [-1.82, 3.24, 38.21], [-4.21, 7.02, 38.21], [-3.81, 2.12, 37.44], [-0.25, 1.52, 37.43], [-0.98, 4.7, 36.28], [-4.53, 5.35, 36.27], [-2.96, 3.63, 35.39], [1.32, 4.92, 35.39], [-0.17, 2.55, 35.15], [-2.53, 6.4, 35.15], [-2.13, 1.43, 34.26], [-5.19, 3.44, 34.27], [0.73, 4.04, 33.16], [-2.82, 4.62, 33.17], [-1.22, 2.95, 32.2], [-3.57, 6.79, 32.31], [-5.08, 4.45, 32.13], [-0.83, 5.72, 32.09], [-0.42, 0.78, 31.19], [-3.5, 2.74, 31.21], [-4.21, 5.99, 30.07], [-1.15, 4.01, 29.99], [-6.17, 4.81, 29.42], [-1.91, 6.22, 29.25], [-3.48, 3.82, 29.09], [0.85, 5.09, 29.07], [-5.46, 2.67, 28.22], [-1.83, 2.15, 28.27], [-9.25, 7.99, 39.23], [-6.22, 5.92, 39.24], [-11.23, 6.84, 38.4], [-6.97, 8.12, 38.4], [-8.44, 5.8, 38.21], [-10.84, 9.58, 38.21], [-10.43, 4.68, 37.44], [-6.87, 4.08, 37.43], [-7.61, 7.26, 36.28], [-11.15, 7.91, 36.27], [-9.59, 6.19, 35.39], [-5.31, 7.48, 35.39], [-6.8, 5.11, 35.15], [-9.15, 8.96, 35.15], [-8.76, 3.99, 34.26], [-11.82, 6.0, 34.27], [-5.88, 6.62, 33.19], [-9.47, 7.21, 33.17], [-7.85, 5.52, 32.32], [-10.23, 9.35, 32.29], [-11.69, 6.99, 32.02], [-7.45, 8.28, 32.09], [-7.03, 3.33, 31.24], [-10.09, 5.29, 31.21], [-10.82, 8.52, 29.99], [-7.74, 6.57, 30.05], [0.48, 2.26, 29.01], [-8.47, 8.76, 29.28], [-9.98, 6.41, 29.07], [-5.79, 7.64, 29.02], [-11.9, 5.24, 28.23], [-8.34, 4.73, 28.3]], "relaxed_positions_A": [[-9.47, 6.07, 6.84], [-9.47, 7.68, 7.69], [-7.57, 8.18, 7.47], [-11.36, 4.52, 8.24], [-9.47, 4.89, 8.26], [-9.47, 6.75, 9.2], [-9.46, 4.5, 10.3], [-9.46, 6.26, 11.1], [-7.57, 6.66, 11.22], [-9.46, 8.14, 11.78], [-7.57, 8.51, 11.92], [-9.46, 5.23, 12.66], [-7.57, 8.17, 13.83], [-9.46, 4.9, 14.56], [-7.57, 5.26, 14.71], [-9.46, 6.74, 15.3], [-7.57, 7.11, 15.44], [-9.46, 3.83, 16.18], [-7.57, 6.77, 17.35], [-7.57, 8.62, 18.08], [-9.46, 8.99, 18.23], [-9.46, 5.34, 18.81], [-7.57, 5.71, 18.96], [-7.57, 7.55, 19.69], [-7.57, 5.38, 20.86], [-7.57, 7.22, 21.6], [-9.46, 7.57, 21.77], [-9.46, 3.94, 22.39], [-9.46, 9.41, 22.42], [-7.56, 6.16, 23.24], [-9.47, 9.07, 24.4], [-7.59, 5.83, 25.08], [-9.53, 6.17, 25.27], [-7.61, 7.64, 25.97], [-9.51, 8.0, 25.88], [-11.75, 4.69, 26.71], [-5.68, 6.07, 6.84], [-5.68, 7.68, 7.69], [-5.68, 3.06, 7.47], [-7.57, 4.52, 8.24], [-5.69, 4.89, 8.26], [-5.68, 6.75, 9.2], [-5.68, 4.5, 10.3], [-5.67, 6.26, 11.1], [-3.79, 6.66, 11.22], [-7.57, 3.02, 11.78], [-5.68, 3.39, 11.92], [-5.68, 5.23, 12.66], [-5.68, 3.05, 13.83], [-5.68, 4.9, 14.56], [-3.79, 5.26, 14.71], [-5.68, 6.74, 15.3], [-3.79, 7.11, 15.44], [-5.68, 3.83, 16.18], [-3.79, 6.77, 17.35], [-5.68, 3.5, 18.08], [-7.57, 3.86, 18.23], [-5.68, 5.34, 18.81], [-3.79, 5.71, 18.96], [-5.68, 2.43, 19.69], [-3.79, 5.38, 20.86], [-3.79, 7.22, 21.6], [-5.68, 7.59, 21.78], [-5.67, 3.94, 22.34], [-7.56, 4.3, 22.47], [-3.77, 6.13, 23.22], [-7.45, 3.97, 24.47], [-3.7, 5.81, 25.14], [-5.58, 6.24, 25.4], [-5.55, 2.63, 26.52], [-5.8, 8.02, 26.05], [-7.83, 4.8, 26.76], [-0.0, 0.95, 6.84], [-0.0, 2.56, 7.69], [-11.36, 8.18, 7.47], [-0.0, 4.52, 8.24], [-11.36, 10.01, 8.26], [-0.0, 1.63, 9.2], [-11.36, 9.62, 10.3], [0.0, 1.14, 11.1], [-11.36, 6.66, 11.22], [0.0, 3.02, 11.78], [-11.36, 8.51, 11.92], [0.0, 0.11, 12.66], [-11.36, 8.17, 13.83], [-11.36, 10.02, 14.56], [-11.36, 5.26, 14.71], [0.0, 1.62, 15.3], [-11.36, 7.11, 15.44], [-11.36, 8.95, 16.18], [-11.36, 6.77, 17.35], [-11.36, 8.62, 18.08], [0.0, 3.86, 18.23], [0.0, 0.22, 18.81], [-11.36, 5.71, 18.96], [-11.36, 7.55, 19.69], [-11.36, 5.38, 20.86], [-11.36, 7.22, 21.6], [-0.01, 2.46, 21.75], [-11.36, 9.05, 22.37], [-0.01, 4.32, 22.42], [-11.4, 6.14, 23.22], [-0.12, 3.92, 24.4], [-11.47, 5.84, 25.04], [-0.12, 1.16, 25.22], [-11.4, 7.61, 25.94], [0.08, 3.0, 26.04], [0.05, 4.69, 26.71], [-1.9, 6.07, 6.84], [-3.79, 2.56, 7.69], [-1.89, 3.06, 7.47], [-3.79, 4.52, 8.24], [-1.9, 4.89, 8.26], [-3.79, 1.63, 9.2], [-1.89, 4.5, 10.3], [-1.89, 6.26, 11.1], [-1.89, 1.54, 11.22], [-3.79, 3.02, 11.78], [-1.89, 3.39, 11.92], [-1.89, 5.23, 12.66], [-1.89, 3.05, 13.83], [-1.89, 4.9, 14.56], [0.0, 5.26, 14.71], [-3.79, 1.62, 15.3], [-1.89, 1.99, 15.44], [-1.89, 3.83, 16.18], [-1.89, 1.65, 17.35], [-1.89, 3.5, 18.08], [-3.79, 3.86, 18.23], [-1.89, 5.34, 18.81], [0.0, 5.71, 18.96], [-1.89, 2.43, 19.69], [0.0, 5.38, 20.86], [-1.89, 2.1, 21.6], [-3.79, 2.47, 21.75], [-1.91, 3.94, 22.34], [-3.79, 4.33, 22.41], [-1.91, 0.99, 23.2], [-3.79, 3.97, 24.42], [-0.03, 5.7, 25.11], [-1.83, 6.39, 25.25], [-1.86, 2.46, 26.61], [-3.68, 3.11, 26.03], [-3.5, 4.79, 26.68], [-2.6, 5.42, 39.29], [0.43, 3.35, 39.29], [-4.58, 4.26, 38.45], [-0.32, 5.54, 38.45], [-1.79, 3.23, 38.26], [-4.19, 7.0, 38.26], [-3.79, 2.11, 37.49], [-0.23, 1.5, 37.49], [-0.96, 4.68, 36.33], [-4.51, 5.33, 36.33], [-2.94, 3.61, 35.44], [1.34, 4.9, 35.44], [-0.15, 2.53, 35.2], [-2.5, 6.39, 35.2], [-2.11, 1.41, 34.31], [-5.17, 3.42, 34.32], [0.78, 4.02, 33.23], [-2.77, 4.59, 33.22], [-1.15, 2.94, 32.26], [-3.52, 6.74, 32.35], [-5.04, 4.41, 32.17], [-0.79, 5.71, 32.13], [-0.4, 0.73, 31.24], [-3.46, 2.72, 31.26], [-4.17, 5.98, 30.08], [-1.12, 3.98, 30.01], [-6.14, 4.81, 29.46], [-1.88, 6.17, 29.28], [-3.46, 3.77, 29.14], [0.89, 5.06, 29.1], [-5.47, 2.67, 28.25], [-1.81, 2.13, 28.3], [-9.22, 7.98, 39.29], [-6.2, 5.91, 39.29], [-11.2, 6.82, 38.45], [-6.94, 8.1, 38.45], [-8.42, 5.79, 38.26], [-10.81, 9.56, 38.26], [-10.41, 4.67, 37.49], [-6.85, 4.06, 37.49], [-7.58, 7.24, 36.33], [-11.13, 7.89, 36.33], [-9.56, 6.17, 35.44], [-5.29, 7.46, 35.44], [-6.77, 5.09, 35.2], [-9.13, 8.95, 35.2], [-8.74, 3.97, 34.31], [-11.79, 5.98, 34.32], [-5.83, 6.6, 33.24], [-9.43, 7.17, 33.23], [-7.8, 5.51, 32.39], [-10.19, 9.3, 32.36], [-11.68, 6.95, 32.03], [-7.41, 8.27, 32.13], [-7.0, 3.31, 31.27], [-10.06, 5.28, 31.25], [-10.79, 8.5, 30.05], [-7.72, 6.54, 30.1], [0.49, 2.25, 29.06], [-8.45, 8.74, 29.36], [-9.96, 6.38, 29.08], [-5.78, 7.64, 29.05], [-11.87, 5.2, 28.28], [-8.31, 4.71, 28.33]], "largest_force_eV_per_A": 0.022}, "notes_on_the_results": {"warnings": ["The Fermi level has reached r²SCAN's own conduction band, whose carriers hold it back, so the barriers are less sure. The edges are read just behind the relaxed atoms."]}, "run_times": ["structure search with the learned potential PET-MAD and D3 (208 atoms): 469 s on 16 vCPUs (AMD EPYC).", "r²SCAN+rVV10 potentials and edges of a bulk crystal in our DFT code (6 atoms): 7 s on 16 vCPUs (Intel Xeon).", "HSE06 band edges of a bulk crystal in our DFT code (6 atoms): 8 s on 16 vCPUs (AMD EPYC).", "r²SCAN+rVV10 relaxation of a slab in our DFT code, 3 runs (64 to 208 atoms): 103 to 1,215 s each on 16 vCPUs (AMD EPYC).", "r²SCAN+rVV10 single point of a slab in our DFT code, 3 runs (64 to 208 atoms): 34 to 298 s each on 16 vCPUs (AMD EPYC)."]}